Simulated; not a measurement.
{"title": "Diffusion of Mg through Ni₂Si, as an interstitial", "series": ["Guests in Ni₂Si, between the sites", "Mg in silicides, between the sites"], "method": "Plane-wave PAW DFT in our DFT code, in a neutral periodic cell of the ideal crystal, of fixed size, at 0 K, with no zero-point energy or spin–orbit coupling. The learned potential PET-OMat-S 1.0 proposed starting structures, and gives none of the values. r²SCAN relaxed them with quicker settings: a 2×2×2 k-mesh, a smearing of 0.2 eV, coarser grids, larger cores for a host's late metals, and plane waves that fade out around 390 eV. r²SCAN's energies are single points at those structures, on a 7×7×6 mesh (interpolated from a coarser one) with that cutoff at 510 eV and a search for lower electronic and magnetic states, and are extrapolated from a smearing of 0.1 eV to none. PBEsol, RPBE and optB86b-vdW gave single points on the coarse mesh, with spin only where r²SCAN has moments and with those structures stretched to each one's own lattice, and take r²SCAN's correction for the mesh.", "search": "The potential found 41 forms and tried 157 paths between them. r²SCAN then made 42 relaxations, screened the saddles that could matter by single points, and made 27 climbing-image elastic bands, from bent starts. No saddle's vibrations were calculated. The search lets the guest push out a host atom that stays near, but adds no other defect to the ideal crystal. This is diffusion through the perfect lattice, while in a real film grain boundaries are often much faster.", "definitions": "The migration barrier is the highest saddle of the lowest path found on which the guest can travel without end, over the defect's lowest form. The highest saddle over the guest's own element is the solution energy plus the barrier. The guest comes from hexagonal close-packed Mg. A relaxation volume is by how much the defect would swell the crystal at a fixed shape (which the bulk modulus also assumes), and directions are on the conventional cell's three axes.", "known_errors": "Interstitials' barriers in compounds haven't been checked against measurements. In tests, a final mesh 1.6 times as dense moved 9 barriers by 0.01 eV on average (0.4% of their size, and 0.03 eV at most), and 21 vacancies' formation energies by 0.03 eV on average (1.4% of their size, and 0.13 eV at most). Cells of twice the size moved 14 barriers by 0.09 eV on average (3.0% of their size, and 0.39 eV at most), and 12 vacancies' formation energies by 0.07 eV on average (2.3% of their size, and 0.29 eV at most). VASP in our DFT code's place moved 7 barriers by 0.01 eV on average (0.3% of their size, and 0.02 eV at most), and 4 vacancies' formation energies by 0.01 eV on average (0.3% of their size, and 0.02 eV at most). The search can miss a lower path or form. Of 53 routes that a test searched again, twice as hard and with other potentials, 4 ended with a saddle or a resting form over 0.1 eV lower, and 2 with one that much higher, by up to 23% of the barrier. ", "doubts": ["Some of these results are doubtful; see the notes after them."], "host": {"name": "Ni₂Si", "structure": "Co₂Si type", "space_group": "Pnma (62)", "r²SCAN lattice constants, Å": [4.93, 3.698, 7.01], "r²SCAN bulk modulus, GPa": 219, "supercell": "96 sites, at least 10.19 Å from their images", "formation energy, eV per atom": {"r²SCAN": -0.53, "PBEsol": -0.62, "RPBE": -0.51, "optB86b-vdW": -0.54}, "r²SCAN mean Bader charges, e": {"Ni": -0.28, "Si": 0.56}, "r²SCAN chemical potentials, in eV from the pure elements'": {"Ni-rich": {"Ni": 0.0, "Si": -1.58}, "Si-rich": {"Ni": -0.79, "Si": 0.0}}}, "values": {"migration barrier, eV": {"r²SCAN": 1.36, "PBEsol": 1.25, "RPBE": 1.23, "optB86b-vdW": 1.21}, "solution energy, eV": {"r²SCAN": 3.87, "PBEsol": 4.09, "RPBE": 3.42, "optB86b-vdW": 3.62}, "highest saddle over the guest's own element, eV": {"r²SCAN": 5.23, "PBEsol": 5.34, "RPBE": 4.65, "optB86b-vdW": 4.84}, "directions": "That barrier is for travel along [0 1 0] or any equivalent.", "migration barrier in all three dimensions, eV": {"r²SCAN": 1.81, "PBEsol": 1.67, "RPBE": 1.65, "optB86b-vdW": 1.65}, "agreement": "r²SCAN, PBEsol, RPBE and optB86b-vdW put the migration barrier from 1.21 to 1.36 eV, a spread of 11% of r²SCAN's value."}, "rates": {"about": "Each is log₁₀ of a rate in s⁻¹, as ν exp(−E/kT) with that functional's energy. ν is 3.1 THz, the frequency in a sine-shaped well of the limiting hop's r²SCAN height, length and mass. That leaves out the entropy and the number of equivalent hops, which can add two or more decades, and an error of 0.1 eV is 0.75 decades at 400 °C.", "one interstitial's passages over the highest saddle": {"100 °C": {"r²SCAN": -5.9, "PBEsol": -4.4, "RPBE": -4.2, "optB86b-vdW": -3.9}, "400 °C": {"r²SCAN": 2.3, "PBEsol": 3.1, "RPBE": 3.2, "optB86b-vdW": 3.4}, "800 °C": {"r²SCAN": 6.1, "PBEsol": 6.6, "RPBE": 6.7, "optB86b-vdW": 6.8}}}, "the lowest form, in r²SCAN": {"form": "The guest is on a site of Ni, 0.13 Å from its centre. Empty or shared site: Ni (3.4 Å from the guest). An atom of Ni (2.6 Å from the guest) lies off the sites, 2.06 Å from an atom of Si. An atom of Ni (3.9 Å from the guest) lies off the sites, 2.05 Å from an atom of Si.", "guest's nearest atoms' distances, Å": {"Si": [2.55, 2.58, 2.64, 2.66, 2.68], "Ni": [2.59, 2.6, 2.63, 2.63, 2.65, 2.67, 2.69, 2.7, 2.78, 3.13]}, "guest's Bader charge, e": 1.63, "guest's Bader volume, Å³": 4.7, "guest's moment, μB": 0.0, "relaxation volume, Å³": 25.0, "atoms around the guest (x y z from it, Å)": "Si 1.58 1.95 0.48; Si 1.52 -1.97 0.67; Ni -2.49 -0.02 -0.70; Ni -0.67 -0.05 -2.52; Ni -1.57 -1.86 0.99; Ni 0.45 -0.80 2.46; Si -1.30 1.85 -1.36; Ni -1.60 1.90 0.92; Si -1.29 -1.92 -1.32; Ni 2.53 -0.04 -0.84; Si -1.35 0.18 2.31; Ni 1.02 -1.87 -1.65; Ni 1.02 1.80 -1.73; Ni 2.28 0.12 1.58; Ni 0.45 1.75 2.56; Si 1.54 -0.04 -3.00"}, "the highest saddle, in r²SCAN": {"on a hop in which": "the guest moves 2.22 Å, an atom of Ni moves 1.76 Å, an atom of Ni moves 1.69 Å and an atom of Ni moves 1.05 Å", "guest's nearest atoms' distances, Å": {"Ni": [2.21, 2.22, 2.26, 2.62, 2.73, 2.8, 2.82, 2.82], "Si": [2.36, 2.53, 2.59]}, "guest's Bader charge, e": 1.59, "guest's Bader volume, Å³": 4.4, "guest's moment, μB": 0.0, "relaxation volume, Å³": 25.0, "atoms around the guest (x y z from it, Å)": "Ni -1.77 -1.30 0.28; Ni 1.08 1.22 1.51; Ni -0.07 1.21 -1.91; Si 1.90 -1.40 -0.15; Si -1.85 0.78 1.55; Si -1.27 -0.91 -2.06; Ni 2.39 0.81 -0.68; Ni -2.49 0.79 -0.81; Ni -1.07 2.57 0.31; Ni -0.53 -0.98 2.60; Ni 1.31 -0.90 -2.33; Si 1.16 2.70 -0.24; Ni 0.48 -2.79 1.03; Ni -0.08 -2.77 -1.36; Ni 1.99 -1.03 2.12"}, "path": {"about": "Energies here are r²SCAN's with the quicker settings, over form A, which is the lowest with the final ones. These hops can be repeated without end, and each round advances the guest by 3.7 Å along [0 1 0] on average.", "forms": {"A": {"energy, eV": 0.0, "form": "The guest is on a site of Ni, 0.13 Å from its centre. Empty or shared site: Ni (3.4 Å from the guest). An atom of Ni (2.6 Å from the guest) lies off the sites, 2.06 Å from an atom of Si. An atom of Ni (3.9 Å from the guest) lies off the sites, 2.05 Å from an atom of Si."}, "B": {"energy, eV": 0.22, "form": "The guest is on a site of Ni, 0.1 Å from its centre. Empty or shared sites: Ni (2.5 Å from the guest), Ni (2.7 Å from the guest). An atom of Ni (2.6 Å from the guest) lies off the sites, 2.17 Å from an atom of Si. An atom of Ni (2.6 Å from the guest) lies off the sites, 2.17 Å from an atom of Ni. An atom of Ni (2.9 Å from the guest) lies off the sites, 2.08 Å from an atom of Si."}, "C": {"energy, eV": 0.34, "form": "The guest is on a site of Ni, 0.43 Å from its centre. Empty or shared site: Ni (3.0 Å from the guest). An atom of Ni (2.2 Å from the guest) lies off the sites, 2.07 Å from an atom of Si. An atom of Ni (3.8 Å from the guest) lies off the sites, 2.07 Å from an atom of Si."}, "D": {"energy, eV": 0.79, "form": "The guest is on a site of Ni, 0.47 Å from its centre. Empty or shared sites: Ni (3.1 Å from the guest), Ni (5.4 Å from the guest). An atom of Ni (2.3 Å from the guest) lies off the sites, 2.08 Å from an atom of Si. An atom of Ni (3.9 Å from the guest) lies off the sites, 2.14 Å from an atom of Ni. An atom of Ni (6.1 Å from the guest) lies off the sites, 2.14 Å from an atom of Si."}}, "hops": [{"from": "A", "to": "B", "in which": "an atom of Ni moves 1.13 Å and an atom of Ni moves 1.08 Å", "top, eV": 0.39}, {"from": "B", "to": "C", "in which": "an atom of Ni moves 1.55 Å and an atom of Ni moves 1.11 Å", "top, eV": 0.58}, {"from": "C", "to": "D", "in which": "the guest moves 2.22 Å, an atom of Ni moves 1.76 Å, an atom of Ni moves 1.69 Å and an atom of Ni moves 1.05 Å", "top, eV": 1.39}, {"from": "D", "to": "C", "in which": "the guest moves 2.22 Å, an atom of Ni moves 1.76 Å, an atom of Ni moves 1.69 Å and an atom of Ni moves 1.05 Å", "top, eV": 1.39}, {"from": "C", "to": "B", "in which": "an atom of Ni moves 1.55 Å and an atom of Ni moves 1.11 Å", "top, eV": 0.58}, {"from": "B", "to": "A", "in which": "an atom of Ni moves 1.13 Å and an atom of Ni moves 1.08 Å", "top, eV": 0.39}]}, "notes_on_the_results": {"doubts": ["With the lowest interstitial the whole cell distorts (its far half by 0.10 Å), so that energy may depend much on the cell's size."]}, "run_times": ["r²SCAN relaxation of the perfect supercell, in our DFT code (96 atoms): 31 s on 16 vCPUs (AMD EPYC).", "r²SCAN single points at the full cutoff, on the fine mesh with a search for lower electronic states, and on the coarse mesh, in our DFT code, 7 runs (96 to 97 atoms): 29 to 34 s each on one H100.", "single points in PBEsol, RPBE, optB86b-vdW, in our DFT code, 2 runs (96 to 97 atoms): 16 to 27 s each on one H100.", "relaxations of a reference crystal or molecule in each functional, in our DFT code, 8 runs (1 to 12 atoms): 6 to 52 s each on 8 vCPUs (AMD EPYC).", "a search for forms and paths with the learned potential PET-OMat-S 1.0, which only proposes structures (97 atoms): 1,529 s on 8 vCPUs (Intel Xeon).", "a stretch of the search for the lowest path, which is many r²SCAN relaxations and elastic bands, in our DFT code (97 atoms): 573 s on one H100."]}